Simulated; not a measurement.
{"formula": "La5Ni2In4", "space_group": "Pbam", "property": "Bader charges", "method": {"name": "r²SCAN, with Bader's analysis of the density", "program": "our DFT code", "known_error": "In our tests on over 100 crystals, our DFT code's and VASP's mean charges of an element differed by 0.01 e in the median, and by about 0.3 e at most, in perchlorates, where our DFT code's match a calculation with all the electrons."}, "notes": ["Sites are numbered by element in the order of the structure's list, and are given only where an element's atoms differ by 0.05 e or more.", "A Bader charge is not an oxidation state: in a salt it's usually smaller, and in an alloy it also counts how the atoms share the space.", "Our own script averages the atoms' charges, and gives any maximum of the density on a bond between two like atoms of a non-metal or metalloid to those atoms.", "Electrons between the atoms, as in an electride, count as an atom's unless the density has a maximum there."], "caution": "The crystal's structure or ground state is in some doubt; see the notes after the results.", "structure": {"cell": {"a": 8.336, "b": 18.56, "c": 3.807}, "sites": [["La", "2a", 0, 0, 0], ["La", "4g", 0.1207, 0.4126, 0], ["La", "4g", 0.2508, 0.2262, 0], ["Ni", "4h", 0.0075, 0.3055, 0.5], ["In", "4h", 0.0529, 0.8482, 0.5], ["In", "4h", 0.208, 0.5743, 0.5]], "relaxed_in": "r²SCAN", "starting_structure": "a guess, made by putting other elements into another crystal's structure, and relaxing or resizing it with learned potentials"}, "values": {"mean_charges_e": {"La": 1.2, "Ni": -1.12, "In": -0.94}, "charges_of_unlike_sites_e": {"La1": 1.11, "La2": 1.16, "La3": 1.28}, "mean_basin_volumes_Å3": {"La": 24.7, "Ni": 21.3, "In": 32.1}}, "ground_state": {"method": "r²SCAN", "program": "our DFT code", "energy_above_hull_meV_per_atom": 2, "magnetic_order": "ferromagnetic", "kind_of_order_is_decided_in_this_method": false}, "notes_on_the_results": {"notes": ["The remaining notes are on the crystal's structure and ground state.", "The magnetic order is undecided, since the lowest states are too close to rank with confidence. DFT often gives a metal weak moments that the real one lacks, so this one's may not be real."]}, "run_times": {"this_property": ["Our DFT code, r²SCAN single point with Bader charges (22 atoms, 160 k-points, spin-polarised): 73 s on 16 vCPUs (AMD EPYC)."]}}